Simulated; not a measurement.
{"formula": "Zr3MoRh2", "space_group": "P-3m1", "property": "plasma frequency and Fermi velocity", "method": {"name": "r²SCAN", "program": "The DFT code and BoltzTraP2 26.3.1", "known_error": "In our tests on 28 metals, its plasma frequencies missed the measured ones by 13% in the median and were mostly too high, most of all in the magnets Fe and FeSn, at 1.7 and 2.6 times the measured."}, "notes": ["BoltzTraP2 interpolated the bands from 5439 irreducible k-points. The sums over the Fermi surface are at 300 K, without spin–orbit coupling. The plasma frequency is Drude's, unscreened. All electrons are taken to have one mean free path λ, which isn't calculated. Correlations that make electrons heavier are left out."], "structure": {"cell": {"a": 4.66, "c": 11.36}, "sites": [["Zr", "2c", 0, 0, 0.248], ["Zr", "2d", "1/3", "2/3", 0.0831], ["Zr", "2d", "1/3", "2/3", 0.5852], ["Mo", "2d", "1/3", "2/3", 0.8294], ["Rh", "1a", 0, 0, 0], ["Rh", "1b", 0, 0, 0.5], ["Rh", "2d", "1/3", "2/3", 0.3373]], "relaxed_in": "r²SCAN", "starting_structure": "a guess, made by putting other elements into another crystal's structure, and relaxing or resizing it with learned potentials"}, "values": {"plasma_frequency_eV": 3.55, "rms_fermi_velocity_1e5_m_per_s": 3.89, "resistivity_times_mean_free_path_1e-16_ohm_m2": 17.1, "lowest_plasma_frequency_eV": 3.25, "highest_plasma_frequency_eV": 3.69, "resistivity_times_mean_free_path_along_best_axis_1e-16_ohm_m2": 15.8, "resistivity_times_mean_free_path_along_worst_axis_1e-16_ohm_m2": 20.4}, "ground_state": {"method": "r²SCAN", "program": "dft", "energy_above_hull_meV_per_atom": 13, "magnetic_order": "none"}, "notes_on_the_results": {"notes": ["The plasma frequency is 3.69 eV in the ab plane and 3.25 along c, with a root mean square of 3.55. On their own k-mesh, these sums have 0.57 states per eV and atom at the Fermi level.", "The resistivity times λ is 15.8 × 10⁻¹⁶ Ω m² in the ab plane and 20.4 along c, with a harmonic mean of 17.1."]}, "run_times": {"this_property": ["r²SCAN single point with band energies (12 atoms, 243 k-points, bands at 50 k-points): 26 s on 4 vCPUs (Intel Xeon).", "r²SCAN single point with band energies, 16 runs (12 atoms, 243 k-points): from 15 s (bands at 119 k-points) to 67 s (bands at 906 k-points) on 16 vCPUs (Intel Xeon), summing to 11 min.", "BoltzTraP2, band interpolation and Boltzmann transport, 5 runs (12 atoms, 7 bands): from 4 s (50 irreducible k-points) to 19 s (1,791 irreducible k-points) on 4 vCPUs (AMD EPYC), summing to 39 s.", "BoltzTraP2, band interpolation and Boltzmann transport (12 atoms, 7 bands, 5,439 irreducible k-points): 2.0 min on 32 vCPUs (AMD EPYC).", "Together these used 4.0 vCPU-hours."]}}